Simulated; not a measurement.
{"solid": "Nb4C3", "about": "A crystal that was tested as a rival to conductors in their atomic layer deposition. It may be unstable, or no solid at these temperatures. It was relaxed from a database's structure, with no shaking. No other forms were searched, so this needn't be the lowest or the usual one.", "method": "Plane-wave PAW DFT, with no Hubbard U or spin–orbit coupling. rev-vdW-DF2 made the structures, and the other functionals are single points on those. Each energy had a search for lower electronic states, and is extrapolated to no smearing. optB88-vdW is close kin to rev-vdW-DF2, so their agreement shows little, and RPBE has no dispersion, which leaves layered and molecular crystals strained or unbound. Every functional's thermal terms come from rev-vdW-DF2's harmonic phonons (by phonopy), at a fixed volume, with no electronic, magnetic or configurational entropy. Melting, sublimation and other changes of phase are ignored.", "lab_check": "This sort of solid hasn't been checked against measurements here.", "formation_in_eV_an_atom": {"from": "solid Nb and graphite", "static_energy": {"rev-vdW-DF2": -0.484, "r²SCAN+rVV10": -0.52, "optB88-vdW": -0.47, "RPBE": -0.418}, "agreement_on_that": "The methods agree on the sign, and range over 0.10 eV an atom, or 22% of their mean.", "enthalpy_at_298_K": {"rev-vdW-DF2": -0.51, "r²SCAN+rVV10": -0.546, "optB88-vdW": -0.495, "RPBE": -0.444}, "free_energy_at_200_°C": {"rev-vdW-DF2": -0.505, "r²SCAN+rVV10": -0.541, "optB88-vdW": -0.491, "RPBE": -0.439}, "free_energy_at_300_°C": {"rev-vdW-DF2": -0.505, "r²SCAN+rVV10": -0.542, "optB88-vdW": -0.491, "RPBE": -0.439}, "free_energy_at_400_°C": {"rev-vdW-DF2": -0.506, "r²SCAN+rVV10": -0.542, "optB88-vdW": -0.492, "RPBE": -0.44}}, "in_rev-vdW-DF2": {"space_group": "Pm-3m (221)", "volume_in_Å³_an_atom": 12.51, "shortest_distances_in_Å": {"C–C": 3.14, "C–Nb": 2.22, "Nb–Nb": 3.14}, "structure": {"cell": {"a_Å": 4.44, "b_Å": 4.44, "c_Å": 4.44, "alpha": 90.0, "beta": 90.0, "gamma": 90.0}, "fractional_positions": "Nb 0.0000 0.5000 0.0000; Nb 0.0000 0.0000 0.5000; Nb 0.5000 0.0000 0.0000; Nb 0.5000 0.5000 0.5000; C 0.5000 0.0000 0.5000; C 0.5000 0.5000 0.0000; C 0.0000 0.5000 0.5000"}, "phonons": {"atoms_in_the_supercell": 56, "highest_in_cm⁻¹_with_no_LO–TO_splitting": 662, "zero_point_energy_in_eV_an_atom": 0.063, "entropy_at_298_K_in_J/K_a_mole_of_formula_units": 155.2}}, "doubts": ["Some of these results are doubtful; see the notes after them."], "notes_on_the_results": {"doubts": ["0.8% of its modes are imaginary, down to 108i cm⁻¹, so either this structure would distort or the supercell or its k-mesh is too small. They count as 50 cm⁻¹, which makes its entropy doubtful."]}, "run_times": ["rev-vdW-DF2 relaxation of a crystal (7 atoms): 6 s on 16 vCPUs (AMD EPYC).", "rev-vdW-DF2 single point, with a search for lower electronic states (7 atoms): 12 s on 16 vCPUs (AMD EPYC).", "r²SCAN+rVV10 single point, with a search for lower electronic states (7 atoms): 19 s on 16 vCPUs (AMD EPYC).", "optB88-vdW single point, with a search for lower electronic states (7 atoms): 12 s on 16 vCPUs (AMD EPYC).", "RPBE single point, with a search for lower electronic states (7 atoms): 10 s on 16 vCPUs (AMD EPYC).", "rev-vdW-DF2 forces for phonopy's finite displacements, in the DFT code (56 atoms): 73 s on 16 vCPUs (AMD EPYC)."]}